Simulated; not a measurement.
{"formula": "AlSe", "space_group": "R-3m", "property": "band gap", "method": {"name": "HSE06, without phonons or spin–orbit coupling, but for the values that name the coupling", "program": "dft", "known_error": "In our tests on 150 semiconductors to which it gave 1 to 4 eV, HSE06 missed the measured gap by 0.3 eV on average, and was up to about 1 eV too narrow in ionic ones."}, "notes": ["Coordinates of k are in the reciprocal axes of the conventional cell."], "caution": "The crystal's structure or ground state is in some doubt; see the notes after the results.", "values": {"band_gap_eV": 1.83, "gap_type": "indirect", "valence_top_at": "zone-boundary point k = (0, 0, 1.5)", "conduction_bottom_at": "zone-boundary point k = (0, 0.5, 1)", "least_direct_gap_eV": 2.79, "least_direct_gap_at": "zone-boundary point k = (0, 0, 1.5)", "band_gap_with_spin_orbit_eV": 1.81}, "structure": {"cell": {"a": 3.758, "c": 24.601}, "sites": [["Al", "6c", 0, 0, 0.0522], ["Se", "6c", 0, 0, 0.2348]], "relaxed_in": "r²SCAN+rVV10", "starting_structure": "a guess, made by putting other elements into a known structure and scaling its cell"}, "ground_state": {"method": "r²SCAN+rVV10", "program": "dft", "energy_above_hull_meV_per_atom": 17, "band_gap_eV": 1.43, "magnetic_order": "none"}, "notes_on_the_results": {"notes": ["The gap with spin–orbit coupling is HSE06's, less the 0.02 eV that the coupling takes from the gap in r²SCAN on this structure.", "The remaining notes are on the crystal's structure and ground state.", "The crystal's relaxation moved far from the starting structure.", "Another structure of this formula, one built by analogy with a form of GaSe, in space group R3m, lies 5 meV per atom below the crystal."]}, "run_times": {"this_property": ["HSE06 single point with band energies (4 atoms, 196 k-points, bands at 2 k-points): 12 s on 16 vCPUs (AMD EPYC).", "r²SCAN single point, 2 runs (4 atoms): 4 s (100 k-points) and 5 s (400 k-points) on 4 vCPUs (AMD EPYC).", "r²SCAN single point with band energies, 2 runs (4 atoms, 100 k-points): 4 s (bands at 80 k-points) and 9 s (bands at 20 k-points) on 4 vCPUs.", "r²SCAN+SOC single point with band energies (4 atoms, 100 k-points, with a search for the band edges over many further k-points): 4 s on 16 vCPUs (AMD EPYC).", "Together these used 5.7 vCPU-minutes.", "Of these, the runs added for a study of the band edges with spin–orbit coupling (methods run: r²SCAN, r²SCAN+SOC) used 2.5 vCPU-minutes.", "A calculation may also rest on runs that weren't added for it."]}}